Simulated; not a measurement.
{"material": "P2₁/c Pb₂O₃(100) on Cmce P(010)", "family": "junctions of semiconductors and insulators", "design": {"substrate": "P", "film": "Pb2O3", "fit": 1}, "method": "One abrupt interface between two stoichiometric slabs in vacuum, at 0 K, with the film strained to the substrate. Indices are on the axes of each space group's standard setting. Each crystal was relaxed beforehand in r²SCAN+rVV10 in VASP. The learned potential PET-MAD ranked its faces and endings, and with D3 chose the arrangement, and but for magnetic metals and some other magnets set the film's thinning and inner displacements and each slab's far face, which DFT holds as they are. r²SCAN+rVV10 in our DFT code (PAW, 480 eV, dipole correction) relaxed up to 6 Å on each side of the interface, and the same atoms of each slab alone, for up to three pairs of endings. The values are those of the pair with the highest work of separation less the cost of its two cuts, which is the potential's less what the bare slabs gain in DFT. Band edges are those of the unstrained bulk crystals in HSE06, plus any spin–orbit shift from r²SCAN in VASP, lined up by the atoms' potentials in each slab's middle, and followed to the interface along any field there.", "check_against_measurements": {"summary": "The valence offsets were compared with published measurements on 103 pairs, whatever face was measured, and the conduction offsets on 40, many of them derived from measured gaps. They were 0.91 and 0.93 eV off (root mean square). Half of the valence offsets were within 0.38 eV, but 19 missed by over 1 eV, and the worst by 3.9 eV. Sorted afterwards, those with a face that is said to be made neutral by a partly filled plane, or with a warning of a field, did no better than predicting no change, and those with a gap of over 6 eV were about 1.2 eV off. The work and the dipole are unchecked. About a fifth of the library was added after this comparison: most of its magnets, ordered alloys and semimetals, every crystal of over 24 atoms, and those with Pr, Nd or a noble gas.", "properties": {"valence offset": {"bar": "missed, with a mean error in a change of 0.92 eV, against a bar of 0.35 and 1.76 for predicting no change", "least_change_taken_as_resolved": "0.95 eV"}, "conduction offset": {"bar": "missed, with a mean error in a change of 0.70 eV, against a bar of 0.35 and 1.42 for predicting no change", "least_change_taken_as_resolved": "0.95 eV"}}}, "known_limit": "Our DFT code often warns that a k-mesh, which is shifted off Γ, lacks the crystal's symmetry. For 107 bulk crystals with that warning, the HSE06 gaps were within 0.1 eV of VASP's. Its effect on the slabs is untested.", "warnings": ["Nothing tests how far the two crystals would react in time, or whether this interface could be grown. Other faces, endings or oxygen contents can give very different values."], "caution": "Some of these results are doubtful; see the notes after them.", "substrate": {"formula": "P", "space_group": "Cmce", "lattice_lengths_A": [3.287, 10.659, 4.484], "face": "(010)", "cells_in_the_ending": 1, "outer_planes_before_relaxing": "P₂, P₂ at 2.1 Å", "hse06_gap_eV": 0.39, "r2scan_rvv10_gap_without_spin_orbit_coupling_eV": 0.01, "spin_orbit_coupling_included": false, "bare_ionisation_energy_eV": 4.66, "bare_electron_affinity_eV": 4.26}, "film": {"formula": "Pb2O3", "space_group": "P2_1/c", "lattice_lengths_A": [7.562, 5.659, 7.824], "face": "(100)", "cells_in_the_ending": 1, "outer_planes_before_relaxing": "Pb₂O₂, O₂ at 1.4 Å, Pb₂O₂ at 2.2 Å", "on_the_relaxed_bare_face": "each element's outermost atom lies at a depth of 0.0 Å for Pb and 0.1 Å for O", "note": "The lattice lengths are the unstrained crystal's, and the bare levels the strained film's.", "hse06_gap_eV": 1.99, "r2scan_rvv10_gap_without_spin_orbit_coupling_eV": 1.41, "spin_orbit_coupling_included": true, "bare_ionisation_energy_eV": 6.04, "bare_electron_affinity_eV": 4.05}, "fit": "1 cell of Pb₂O₃(100) on 3 of P(010), with [010] along [10-1], in 44.2 Å² and 140 atoms; the film is strained by +2.4% and −2.5% in the plane and +0.4% along its normal", "values": {"valence_offset_eV": -1.46, "conduction_offset_eV": 0.14, "work_of_separation_J_per_m2": 0.36, "shortest_distance_across_A": 3.19, "interface_dipole_eV": -0.08, "alignment": "between types I and II, as the two conduction edges are nearly level"}, "standard_errors": {}, "definitions": {"valence_offset_eV": "The film's valence edge less the substrate's.", "conduction_offset_eV": "The film's conduction edge less the substrate's.", "work_of_separation_J_per_m2": "The energy to part the interface into two relaxed slabs, with the film still strained.", "shortest_distance_across_A": "The shortest distance between an atom of the substrate and one of the film.", "interface_dipole_eV": "How far joining raises the film's levels against the substrate's, from where a common vacuum level puts them."}, "search": ["the learned potential PET-MAD, with D3's dispersion, relaxed 32 placings, and has a work of separation of 0.38 J/m² for this one", "P ends, before relaxing and in one cell of its face, in P₂, P₂ at 2.1 Å", "Pb₂O₃ ends, before relaxing and in one cell of its face, in Pb₂O₂, O₂ at 1.4 Å, Pb₂O₂ at 2.2 Å"], "other_endings": [], "bonding": "shortest distance across 3.19 Å (O–P, the film's atom first); contacts within 1.17 times their covalent radii and 0.7 Å of both atoms' shortest: none", "structure": {"cell_A": [[3.287, 4.484, 0.0], [-6.574, 4.484, 0.0], [0.0, 0.0, 67.2]], "symbols": "P P P P P P P P P P P P P P P P P P P P P P P P P P P P P P P P P P P P P P P P P P P P P P P P P P P P P P P P P P P P Pb Pb O O O O Pb Pb O O O O Pb Pb O O O O Pb Pb Pb Pb O O O O Pb Pb O O O O Pb Pb O O O O Pb Pb Pb Pb O O O O Pb Pb O O O O Pb Pb O O O O Pb Pb Pb Pb O O O O Pb Pb O O O O Pb Pb O O O O Pb Pb", "substrate_atoms": 60, "positions_from_the_learned_potential_A": [[-1.65, 6.38, 7.33], [-3.3, 4.92, 7.33], [-1.65, 7.16, 9.42], [-3.3, 8.62, 9.42], [-3.29, 6.34, 12.64], [-1.64, 4.87, 12.64], [-3.29, 7.11, 14.75], [-4.93, 4.1, 14.75], [-1.64, 6.34, 17.97], [-3.29, 4.87, 17.97], [-1.64, 7.11, 20.08], [-3.29, 8.58, 20.08], [-3.29, 6.34, 23.3], [-1.64, 4.87, 23.3], [-3.29, 7.11, 25.41], [-4.93, 4.1, 25.41], [-1.64, 6.31, 28.64], [-3.27, 4.83, 28.64], [-1.65, 7.12, 30.72], [-3.28, 8.58, 30.67], [-4.94, 6.38, 7.33], [-0.01, 0.44, 7.33], [1.64, 2.67, 9.42], [-0.01, 4.14, 9.42], [-0.0, 1.85, 12.64], [-4.93, 4.87, 12.64], [0.0, 2.63, 14.75], [1.64, 4.1, 14.75], [-4.93, 6.34, 17.97], [-0.0, 0.39, 17.97], [1.64, 2.63, 20.08], [0.0, 4.1, 20.08], [-0.0, 1.85, 23.3], [-4.93, 4.87, 23.3], [0.0, 2.63, 25.41], [1.64, 4.1, 25.41], [-4.91, 6.3, 28.56], [-0.0, 0.37, 28.57], [1.66, 2.59, 30.65], [0.0, 4.04, 30.73], [-1.65, 1.89, 7.33], [-0.01, 4.92, 7.33], [-1.65, 2.67, 9.42], [-3.3, 4.14, 9.42], [-0.0, 6.34, 12.64], [1.64, 4.87, 12.64], [-3.29, 2.63, 14.75], [-1.64, 4.1, 14.75], [-1.64, 1.85, 17.97], [-0.0, 4.87, 17.97], [-1.64, 2.63, 20.08], [-3.29, 4.1, 20.08], [-0.0, 6.34, 23.3], [1.64, 4.87, 23.3], [-3.29, 2.63, 25.41], [-1.64, 4.1, 25.41], [-1.65, 1.84, 28.65], [0.0, 4.85, 28.65], [-1.65, 2.58, 30.77], [-3.28, 4.08, 30.76], [-5.35, 5.19, 59.83], [-2.07, 2.81, 59.87], [-2.48, 7.53, 59.73], [-0.17, 3.84, 59.76], [-3.11, 4.53, 58.64], [-0.85, 1.0, 58.64], [0.69, 4.28, 57.96], [-2.58, 6.56, 57.94], [-0.31, 6.29, 57.79], [-4.9, 6.72, 57.82], [-5.4, 3.88, 56.71], [-0.93, 3.29, 56.71], [0.06, 1.31, 56.61], [-3.17, 3.59, 56.63], [-2.68, 5.59, 55.98], [1.6, 4.66, 56.0], [-3.28, 2.8, 54.67], [0.79, 1.64, 54.66], [-0.76, 5.15, 54.54], [-3.98, 7.52, 54.52], [-0.92, 2.1, 52.98], [-4.27, 4.22, 53.0], [1.61, 4.45, 52.85], [-2.47, 5.6, 52.86], [1.03, 1.73, 51.62], [-3.28, 2.53, 51.61], [-1.79, 5.99, 50.89], [1.45, 3.73, 50.87], [-2.89, 7.89, 50.73], [-0.77, 4.02, 50.72], [-1.28, 1.05, 49.8], [-3.4, 4.92, 49.82], [-2.37, 2.96, 49.65], [-5.61, 5.21, 49.67], [1.38, 2.72, 48.92], [-0.89, 6.42, 48.93], [-5.77, 4.49, 47.69], [-1.7, 3.34, 47.68], [-3.24, 6.84, 47.56], [0.1, 4.73, 47.53], [-3.41, 3.8, 46.0], [-0.18, 1.43, 46.02], [-0.88, 6.15, 45.86], [1.62, 2.81, 45.88], [-1.46, 3.43, 44.63], [-5.77, 4.22, 44.63], [2.29, 3.2, 43.91], [-1.04, 5.42, 43.89], [1.2, 5.1, 43.75], [-3.25, 5.72, 43.74], [-3.77, 2.75, 42.82], [0.69, 2.13, 42.83], [-4.86, 4.65, 42.66], [-1.53, 2.43, 42.68], [-1.11, 4.42, 41.94], [-3.37, 8.11, 41.94], [-1.68, 1.71, 40.7], [-4.18, 5.04, 40.69], [0.85, 4.06, 40.57], [-2.38, 6.43, 40.55], [0.68, 1.01, 39.02], [-2.67, 3.13, 39.04], [-3.37, 7.84, 38.88], [-0.87, 4.51, 38.89], [-3.98, 5.05, 37.56], [-1.68, 1.48, 37.56], [-0.15, 4.85, 36.94], [-3.49, 7.05, 36.93], [-1.27, 6.76, 36.77], [0.85, 2.89, 36.79], [-6.35, 4.36, 35.77], [-1.78, 3.9, 35.79], [-0.78, 1.89, 35.6], [-4.08, 4.08, 35.59], [-3.56, 6.11, 34.91], [0.73, 5.2, 34.92], [-4.17, 3.17, 33.75], [0.04, 2.32, 33.77], [-1.36, 5.49, 33.74], [1.95, 3.39, 33.77]], "relaxed_positions_A": [[-1.65, 6.38, 7.33], [-3.3, 4.92, 7.33], [-1.65, 7.16, 9.42], [-3.3, 8.62, 9.42], [-3.29, 6.34, 12.64], [-1.64, 4.87, 12.64], [-3.29, 7.11, 14.75], [-4.93, 4.1, 14.75], [-1.64, 6.34, 17.97], [-3.29, 4.87, 17.97], [-1.64, 7.11, 20.08], [-3.29, 8.58, 20.08], [-3.29, 6.34, 23.3], [-1.64, 4.87, 23.3], [-3.29, 7.11, 25.41], [-4.93, 4.1, 25.41], [-1.63, 6.31, 28.62], [-3.26, 4.83, 28.63], [-1.64, 7.11, 30.73], [-3.28, 8.58, 30.69], [-4.94, 6.38, 7.33], [-0.01, 0.44, 7.33], [1.64, 2.67, 9.42], [-0.01, 4.14, 9.42], [0.0, 1.85, 12.64], [-4.93, 4.87, 12.64], [0.0, 2.63, 14.75], [1.64, 4.1, 14.75], [-4.93, 6.34, 17.97], [0.0, 0.39, 17.97], [1.64, 2.63, 20.08], [0.0, 4.1, 20.08], [0.0, 1.85, 23.3], [-4.93, 4.87, 23.3], [0.0, 2.63, 25.41], [1.64, 4.1, 25.41], [-4.9, 6.3, 28.56], [0.0, 0.36, 28.58], [1.67, 2.59, 30.67], [0.01, 4.04, 30.75], [-1.65, 1.89, 7.33], [-0.01, 4.92, 7.33], [-1.65, 2.67, 9.42], [-3.3, 4.14, 9.42], [0.0, 6.34, 12.64], [1.64, 4.87, 12.64], [-3.29, 2.63, 14.75], [-1.64, 4.1, 14.75], [-1.64, 1.85, 17.97], [0.0, 4.87, 17.97], [-1.64, 2.63, 20.08], [-3.29, 4.1, 20.08], [0.0, 6.34, 23.3], [1.64, 4.87, 23.3], [-3.29, 2.63, 25.41], [-1.64, 4.1, 25.41], [-1.64, 1.84, 28.65], [0.01, 4.84, 28.64], [-1.64, 2.57, 30.78], [-3.27, 4.08, 30.77], [-5.37, 5.19, 59.83], [-2.09, 2.82, 59.87], [-2.5, 7.54, 59.72], [-0.18, 3.85, 59.75], [-3.12, 4.54, 58.63], [-0.86, 1.01, 58.63], [0.67, 4.29, 57.96], [-2.59, 6.57, 57.94], [-0.32, 6.3, 57.79], [-4.91, 6.72, 57.81], [-5.41, 3.88, 56.71], [-0.94, 3.3, 56.7], [0.05, 1.32, 56.61], [-3.18, 3.59, 56.62], [-2.69, 5.6, 55.98], [1.58, 4.67, 56.0], [-3.3, 2.8, 54.67], [0.78, 1.65, 54.66], [-0.77, 5.15, 54.53], [-3.99, 7.52, 54.51], [-0.94, 2.11, 52.98], [-4.28, 4.22, 53.0], [1.59, 4.46, 52.84], [-2.48, 5.61, 52.86], [1.02, 1.74, 51.61], [-3.29, 2.53, 51.6], [-1.81, 5.99, 50.89], [1.44, 3.73, 50.87], [-2.9, 7.9, 50.73], [-0.78, 4.03, 50.72], [-1.29, 1.06, 49.8], [-3.41, 4.93, 49.81], [-2.39, 2.96, 49.64], [-5.62, 5.22, 49.66], [1.37, 2.73, 48.92], [-0.9, 6.42, 48.92], [-5.78, 4.5, 47.68], [-1.71, 3.35, 47.67], [-3.25, 6.85, 47.55], [0.09, 4.74, 47.53], [-3.42, 3.81, 46.0], [-0.2, 1.44, 46.01], [-0.89, 6.15, 45.86], [1.6, 2.82, 45.87], [-1.47, 3.44, 44.63], [-5.78, 4.23, 44.62], [2.28, 3.21, 43.9], [-1.05, 5.43, 43.88], [1.19, 5.11, 43.74], [-3.27, 5.73, 43.73], [-3.78, 2.75, 42.81], [0.68, 2.14, 42.83], [-4.87, 4.66, 42.66], [-1.54, 2.43, 42.68], [-1.12, 4.43, 41.93], [-3.39, 8.12, 41.94], [-1.69, 1.71, 40.7], [-4.2, 5.04, 40.69], [0.83, 4.06, 40.57], [-2.39, 6.43, 40.54], [0.66, 1.02, 39.01], [-2.68, 3.13, 39.03], [-3.38, 7.85, 38.88], [-0.88, 4.51, 38.89], [-4.0, 5.05, 37.57], [-1.68, 1.49, 37.57], [-0.16, 4.86, 36.95], [-3.49, 7.05, 36.93], [-1.28, 6.76, 36.81], [0.85, 2.9, 36.81], [-6.35, 4.37, 35.78], [-1.79, 3.9, 35.79], [-0.79, 1.89, 35.61], [-4.09, 4.08, 35.6], [-3.57, 6.12, 34.93], [0.71, 5.21, 34.94], [-4.19, 3.14, 33.79], [0.05, 2.33, 33.8], [-1.37, 5.47, 33.74], [1.95, 3.41, 33.79]], "largest_force_eV_per_A": 0.056}, "notes_on_the_results": {"warnings": ["r²SCAN all but closes P's gap, so its edges are less sure."]}, "run_times": ["structure search with the learned potential PET-MAD and D3 (140 atoms): 610 s on 16 vCPUs (AMD EPYC).", "r²SCAN+rVV10 potentials and edges of a bulk crystal in our DFT code, 2 runs (4 to 20 atoms): 6 to 25 s each on 16 vCPUs (AMD EPYC, Intel Xeon).", "HSE06 band edges of a bulk crystal in our DFT code (4 atoms): 7 s on 16 vCPUs (AMD EPYC).", "HSE06 band edges of a bulk crystal in our DFT code (20 atoms): 13 s on 60 vCPUs (AMD EPYC).", "r²SCAN+rVV10 relaxation of a slab in our DFT code, 3 runs (60 to 140 atoms): 68 to 276 s each on 16 vCPUs (AMD EPYC, Intel Xeon).", "r²SCAN+rVV10 single point of a slab in our DFT code, 3 runs (60 to 140 atoms): 39 to 170 s each on 16 vCPUs (AMD EPYC)."]}